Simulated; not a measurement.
{"formula": "FrAgF6", "space_group": "R-3m", "property": "orbital make-up of the electronic states", "method": {"name": "r²SCAN, with Löwdin's projections of the states", "program": "our DFT code", "known_error": "In our tests on 61 crystals, our DFT code and VASP agreed within 0.05 eV on a centre and 1 point on a share nine times in ten, but another choice of orbitals often changes a share by 10 to 60% of itself, and typically moves a centre by 0.1 eV, or by 0.3 for an early metal's d and 0.7 for a metal's p."}, "notes": ["Our DFT code projects the states on free atoms' orbitals, made orthogonal by Löwdin's method, and our own script averages over energy, so counts and shares are approximate.", "A shell's centre is the mean energy of the middle 80% of its filled states, over all its element's atoms, and its marks are the means around their 10% and 90% points. Its count includes its share of the bonds, so a formally empty shell has one too.", "What a shell has below the lowest energy that is counted, as in the 2s bands of N, O and F, is left out, so its count can be short.", "Energies are from the valence-band top, and states are counted down to −12 eV. A shell may have gaps between its marks, so its centre is a mean and needn't be a level. Weight in a distant band can pull a mark far out, and the centre too.", "The shares of the highest filled and the lowest empty state are means over any states that are degenerate with them. Those within 0.3 eV can differ, since a flatter band nearby can outweigh that state.", "The rest of the states lies in shells that aren't named, such as most elements' outer s, or in no orbital, as between the atoms. Most metals' empty p shells aren't projected on, so their neighbours' counts and shares take in part of that weight.", "The values leave out spin–orbit coupling.", "The remaining notes are on the crystal's structure and ground state.", "Nearly all the compounds of Fr from which the hull is built are copies of like elements' compounds, so a missing competing phase is likelier than usual.", "In our tests on oxides and fluorides of Cu or Ag that is beyond divalent, the gap in r²SCAN was typically 45 to 65% narrower than HSE06's, which may itself be too wide.", "With spin–orbit coupling a gap in r²SCAN is usually too narrow, so it needn't be nearer the real one than the gap without."], "structure": {"cell": {"a": 8.049, "c": 8.114}, "sites": [["Fr", "3a", 0, 0, 0], ["Ag", "3b", 0, 0, 0.5], ["F", "18h", 0.11, 0.89, 0.6368]], "relaxed_in": "r²SCAN", "starting_structure": "a guess, made by putting other elements into another crystal's structure, with its cell estimated from like compounds, by learned potentials and a fit to DFT's volumes"}, "values": {"filled_shells": {"Ag 4d": {"electrons_per_atom": 8.3, "centre_eV": -5.1, "lower_mark_eV": -6.1, "upper_mark_eV": -1.3}, "F 2p": {"electrons_per_atom": 5.5, "centre_eV": -1.19, "lower_mark_eV": -4.1, "upper_mark_eV": -0.2}}, "shares_within_0.3_eV_of_the_valence_band_top_percent": {"F 2p": 83, "Ag 4d": 11, "the rest": 5}, "shares_within_0.3_eV_of_the_conduction_band_bottom_percent": {"F 2p": 62, "Ag 4d": 34, "the rest": 3}, "shares_of_the_highest_filled_state_percent": {"F 2p": 70, "Ag 4d": 14, "the rest": 16}, "shares_of_the_lowest_empty_state_percent": {"F 2p": 61, "Ag 4d": 35, "the rest": 4}}, "ground_state": {"method": "r²SCAN", "program": "our DFT code", "energy_above_hull_meV_per_atom": 0, "magnetic_order": "none"}, "run_times": {"this_property": ["Our DFT code, r²SCAN single point with density of states (8 atoms, 5×5×5 k-mesh, 11×11×11 k-mesh for the density of states): 7 s on 16 vCPUs (Intel Xeon)."]}}